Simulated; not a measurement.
{"series": "Paramagnetic pairs with an interstitial H in zinc-blende GaP, at the charge -1", "what_changes": "its partner (a small v is a vacancy)", "about": "These values are gathered from the members' own records, and the series may have further members that aren't given here. A pair of members is compared in the methods that have both. The methods disagree on it if two put it in opposite orders, each by more than any stated margin, and it's otherwise too close to tell if one is within that margin. Signs are counted likewise. A percentage is null where the mean size is within the margin. Agreement between methods doesn't show that they're right.", "quantities": [{"quantity": "the principal hyperfine coupling of ⁶⁹Ga, for the shell and along the axis where it's largest in HSE06, in MHz", "methods_and_checks": ["These are calculated by DFT in VASP, in HSE06, a dielectric-dependent PBE0, r²SCAN and PBEsol, all at HSE06's static structure, with no spin–orbit coupling. Even in the hybrids, a small isotropic part can be off by tens of per cent or more for that reason, as each record's tests on radicals show. Each cell has one k-point. For the same spin density a coupling goes as 1/S. Against measured couplings, HSE06's median error in size was 7% for nuclei other than transition-metal guests' own, which passed our check, and 39% for those, which missed it: d³ and d⁵ ions were too small, and the d⁷ and d⁸ ions of Co, Ni and Cu too large."], "members": [{"member": "Cd_Ga, S = 1/2", "note": "never the lowest charge", "HSE06": 503.0, "DD-PBE0": 483.0, "r²SCAN": 485.0, "PBEsol": 426.0}, {"member": "Mg_Ga, S = 1/2", "note": "never the lowest charge", "HSE06": 1635.0, "DD-PBE0": 1546.0, "r²SCAN": 1536.0, "PBEsol": 1375.0}, {"member": "Zn_Ga, S = 1/2", "note": "never the lowest charge", "HSE06": 1839.0, "DD-PBE0": 1736.0, "r²SCAN": 1734.0, "PBEsol": 1575.0}, {"member": "v_Ga, S = 1/2", "HSE06": -56.9, "DD-PBE0": -47.4, "r²SCAN": -49.0, "PBEsol": -33.4}, {"member": "v_P, S = 1/2", "HSE06": 2556.0, "DD-PBE0": 2396.0, "r²SCAN": 2449.0, "PBEsol": 2149.0}], "agreement": {"margin": 1.0, "all methods": {"on_each_member's_sign": {"agree": 5, "disagree": 0}, "on_each_pair's_order": {"agree": 10, "disagree": 0}}, "DD-PBE0 against HSE06": {"on_each_member's_sign": {"agree": 5, "disagree": 0}, "on_each_pair's_order": {"agree": 10, "disagree": 0}, "mean_difference": -72.5, "mean_absolute_difference_as_percent_of_the_mean_size": 5.8, "mean_absolute_difference_in_changes_between_members_as_percent_of_their_mean_size": 6.4}, "r²SCAN against HSE06": {"on_each_member's_sign": {"agree": 5, "disagree": 0}, "on_each_pair's_order": {"agree": 10, "disagree": 0}, "mean_difference": -64.2, "mean_absolute_difference_as_percent_of_the_mean_size": 5.1, "mean_absolute_difference_in_changes_between_members_as_percent_of_their_mean_size": 4.8}, "PBEsol against HSE06": {"on_each_member's_sign": {"agree": 5, "disagree": 0}, "on_each_pair's_order": {"agree": 10, "disagree": 0}, "mean_difference": -197.0, "mean_absolute_difference_as_percent_of_the_mean_size": 15.7, "mean_absolute_difference_in_changes_between_members_as_percent_of_their_mean_size": 16.0}}}, {"quantity": "the principal hyperfine coupling of ³¹P, for the shell and along the axis where it's largest in HSE06, in MHz", "methods_and_checks": ["These are calculated by DFT in VASP, in HSE06, a dielectric-dependent PBE0, r²SCAN and PBEsol, all at HSE06's static structure, with no spin–orbit coupling. Even in the hybrids, a small isotropic part can be off by tens of per cent or more for that reason, as each record's tests on radicals show. Each cell has one k-point. For the same spin density a coupling goes as 1/S. Against measured couplings, HSE06's median error in size was 7% for nuclei other than transition-metal guests' own, which passed our check, and 39% for those, which missed it: d³ and d⁵ ions were too small, and the d⁷ and d⁸ ions of Co, Ni and Cu too large."], "members": [{"member": "Cd_Ga, S = 1/2", "note": "never the lowest charge. In PBEsol this coupling differs between the one k-point and a mesh by 24% of the larger.", "HSE06": -88.9, "DD-PBE0": -61.1, "r²SCAN": -74.9, "PBEsol": -22.3}, {"member": "Mg_Ga, S = 1/2", "note": "never the lowest charge", "HSE06": 561.0, "DD-PBE0": 535.0, "r²SCAN": 540.0, "PBEsol": 500.0}, {"member": "Zn_Ga, S = 1/2", "note": "never the lowest charge", "HSE06": 397.0, "DD-PBE0": 391.0, "r²SCAN": 391.0, "PBEsol": 380.0}, {"member": "v_Ga, S = 1/2", "HSE06": 809.0, "DD-PBE0": 688.0, "r²SCAN": 810.0, "PBEsol": 580.0}, {"member": "v_P, S = 1/2", "HSE06": 239.0, "DD-PBE0": 230.0, "r²SCAN": 246.0, "PBEsol": 217.0}], "agreement": {"margin": 1.0, "all methods": {"on_each_member's_sign": {"agree": 5, "disagree": 0}, "on_each_pair's_order": {"agree": 10, "disagree": 0}}, "DD-PBE0 against HSE06": {"on_each_member's_sign": {"agree": 5, "disagree": 0}, "on_each_pair's_order": {"agree": 10, "disagree": 0}, "mean_difference": -26.8, "mean_absolute_difference_as_percent_of_the_mean_size": 9.1, "mean_absolute_difference_in_changes_between_members_as_percent_of_their_mean_size": 15.0}, "r²SCAN against HSE06": {"on_each_member's_sign": {"agree": 5, "disagree": 0}, "on_each_pair's_order": {"agree": 10, "disagree": 0}, "mean_difference": -1.0, "mean_absolute_difference_as_percent_of_the_mean_size": 2.3, "mean_absolute_difference_in_changes_between_members_as_percent_of_their_mean_size": 3.9}, "PBEsol against HSE06": {"on_each_member's_sign": {"agree": 5, "disagree": 0}, "on_each_pair's_order": {"agree": 10, "disagree": 0}, "mean_difference": -52.5, "mean_absolute_difference_as_percent_of_the_mean_size": 18.9, "mean_absolute_difference_in_changes_between_members_as_percent_of_their_mean_size": 30.0}}}]}